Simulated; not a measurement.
{"material": "P6₃/mcm Zr₅Ge₃(10-10) on P-4m2 AlGaAs₂(112) [zincblende (110)]", "family": "metals on semiconductors and insulators", "design": {"substrate": "AlGaAs2", "film": "Zr5Ge3", "fit": 1}, "method": "One abrupt interface between two stoichiometric slabs in vacuum, at 0 K, with the film strained to the substrate. Indices are on the axes of each space group's standard setting. Each crystal was relaxed beforehand in r²SCAN+rVV10 in VASP. The learned potential PET-MAD ranked its faces and endings, and with D3 chose the arrangement, and but for magnetic metals and some other magnets set the film's thinning and inner displacements and each slab's far face, which DFT holds as they are. r²SCAN+rVV10 in our DFT code (PAW, 480 eV, dipole correction) relaxed up to 6 Å on each side of the interface, and the same atoms of each slab alone, for up to three pairs of endings. The values are those of the pair with the highest work of separation less the cost of its two cuts, which is the potential's less what the bare slabs gain in DFT. Band edges are those of the unstrained bulk crystals in HSE06, plus any spin–orbit shift from r²SCAN in VASP, lined up by the atoms' potentials in each slab's middle, and followed to the interface along any field there.", "check_against_measurements": {"summary": "The barriers were compared with published measurements on 249 pairs, whatever face was measured and with a pair's two barriers related by its measured gap, and were 0.45 eV off for electrons and 0.53 for holes (root mean square), with the largest misses on wide gaps. Their differences between two substrates under one metal beat predicting none, though for electrons only narrowly without the gaps of over 5 eV, but those between two metals on one substrate didn't: they were 0.44 eV off against 0.38, though 70% of those measured at 0.2 eV or more had the right sign. The works were compared with those of 62 pairs, mostly from liquid drops on ceramics or glass and then raised by 28% (the median by which the solid metals' calculated surface energies exceed their liquids' measured surface tensions), and were 0.76 J/m² too high on average, most of all on nitrides, SiC and diamond, and their differences were worse than predicting none (1.04 against 0.54 J/m²). The dipole is unchecked. Where two metals' barriers were calculated to differ by 0.65 eV or more, the measured difference was typically a third of that, so a ranking of metals is the calculation's, and may not hold in real contacts. The 25 electron barriers that were calculated at 0.6 eV or less, with 1.5 eV or more for holes, were 0.5 eV too low on average. About a fifth of the library was added after this comparison: most of its magnets, ordered alloys and semimetals, every crystal of over 24 atoms, and those with Pr, Nd or a noble gas. Eleven electron barriers with those metals, seven of them Cr's, were then 0.77 eV off, or 0.43 without Cr on BN, which was 2.2 eV too low. Three more were stopped unfinished.", "properties": {"electron barrier": {"bar": "missed, with an error in a change of substrate of 0.63 eV, against a bar of 0.40 and 1.31 for predicting no change", "least_change_taken_as_resolved": "0.65 eV"}, "hole barrier": {"bar": "missed, with an error in a change of substrate of 0.80 eV, against a bar of 0.40 and 1.71 for predicting no change", "least_change_taken_as_resolved": "0.8 eV"}}, "failed": {"a barrier's change between two metals on one substrate": "an error of 0.44 eV, against a bar of 0.40 and 0.38 for predicting no change", "work of separation": "an error in a change of 1.04 J/m², against a bar of 0.45 and 0.54 for predicting no change"}}, "known_limit": "Against measurements of liquid metals on crystals with a gap, this method's works of separation did worse than predicting no change. They are those of ideal, clean faces, and can be many times the measured ones, above all on diamond, SiC and nitrides.", "warnings": ["AlGaAs₂ is a small ordered cell, which stands for a crystal whose mixed atoms are usually disordered. Its gap and band edges may differ from a random one's by a few tenths of an eV.", "Nothing tests how far the two crystals would react in time, or whether this interface could be grown. Other faces, endings or oxygen contents can give very different values."], "substrate": {"formula": "AlGaAs2", "space_group": "P-4m2", "lattice_lengths_A": [3.996, 3.996, 5.672], "face": "(112)", "cells_in_the_ending": 1, "outer_planes_before_relaxing": "AlGaAs₂, AlGaAs₂ at 2.0 Å", "on_the_relaxed_bare_face": "each element's outermost atom lies at a depth of 0.0 Å for As, 0.7 Å for Ga and 0.7 Å for Al", "hse06_gap_eV": 1.75, "r2scan_rvv10_gap_without_spin_orbit_coupling_eV": 1.46, "spin_orbit_coupling_included": true, "bare_ionisation_energy_eV": 5.47, "bare_electron_affinity_eV": 3.72}, "film": {"formula": "Zr5Ge3", "space_group": "P6_3/mcm", "lattice_lengths_A": [8.062, 8.062, 5.594], "face": "(10-10)", "cells_in_the_ending": 1, "outer_planes_before_relaxing": "Zr₂, Zr₂ at 0.6 Å, Ge₂ at 0.9 Å, Ge₂ at 2.5 Å", "on_the_relaxed_bare_face": "each element's outermost atom lies at a depth of 0.0 Å for Zr and 0.4 Å for Ge", "note": "The lattice lengths are the unstrained crystal's, and the bare levels the strained film's.", "bare_work_function_eV": 3.56}, "fit": "1 cell of Zr₅Ge₃(10-10) on 1 of AlGaAs₂(112), with [0001] along [1-10], in 45.2 Å² and 76 atoms; the film is strained by +1.0% and −0.7% in the plane and +0.1% along its normal", "values": {"electron_barrier_eV": 0.81, "hole_barrier_eV": 0.94, "work_of_separation_J_per_m2": 2.46, "shortest_distance_across_A": 2.62, "interface_dipole_eV": -0.97}, "standard_errors": {}, "definitions": {"electron_barrier_eV": "The substrate's conduction edge less the Fermi level.", "hole_barrier_eV": "The Fermi level less the substrate's valence edge.", "work_of_separation_J_per_m2": "The energy to part the interface into two relaxed slabs, with the film still strained.", "shortest_distance_across_A": "The shortest distance between an atom of the substrate and one of the film.", "interface_dipole_eV": "How far joining raises the film's levels against the substrate's, from where a common vacuum level puts them."}, "search": ["the learned potential PET-MAD, with D3's dispersion, relaxed 30 placings of 3 pairs of endings, and has a work of separation of 2.45 J/m² for this one", "AlGaAs₂ ends, before relaxing and in one cell of its face, in AlGaAs₂, AlGaAs₂ at 2.0 Å", "Zr₅Ge₃ ends, before relaxing and in one cell of its face, in Zr₂, Zr₂ at 0.6 Å, Ge₂ at 0.9 Å, Ge₂ at 2.5 Å", "AlGaAs₂'s indices are on its ordered cell's axes, and its (112) is the (110) face of its parent zincblende"], "other_endings": ["in the same DFT with Zr₅Ge₃ ending in Ge₂, Zr₂ at 0.4 Å, Zr₂ at 0.9 Å, Zr₂Ge₂ at 2.7 Å, which ranks 0.76 J/m² behind: electron barrier 0.97 eV, hole barrier 0.78 eV, dipole −0.32 eV and work of separation 1.67 J/m², with a bare work function of 4.36 eV for Zr₅Ge₃ and Ge–Al nearest across (its joined cell's furthest atom, of Zr, moved 0.34 Å)", "in the same DFT with Zr₅Ge₃ ending in Zr₂Ge₂, Zr₂ at 1.8 Å, Zr₂ at 2.3 Å, Ge₂ at 2.7 Å, which ranks 0.98 J/m² behind: electron barrier 1.11 eV, hole barrier 0.64 eV, dipole −1.13 eV and work of separation 1.52 J/m², with a bare work function of 3.70 eV for Zr₅Ge₃ and Ge–Al nearest across (its joined cell's furthest atom, of Ga, moved 0.88 Å)"], "bonding": "shortest distance across 2.62 Å (Ge–Al, the film's atom first); contacts within 1.17 times their covalent radii and 0.7 Å of both atoms' shortest: Ge–Al 2.2 per nm² at 2.62 Å, Zr–As 11.1 per nm² at 2.63–2.89 Å, Zr–Ga 6.6 per nm² at 2.78–2.93 Å, Zr–Al 4.4 per nm² at 3.19–3.26 Å", "structure": {"cell_A": [[5.651, 0.0, 0.0], [0.0, 8.007, 0.0], [0.0, 0.0, 48.0]], "symbols": "As Ga Al As As Ga Al As As Ga Al As As Ga Al As As Ga Al As As Ga Al As As Ga Al As As Ga Al As As Ga Al As As Ga Al As As Ga Al As Zr Zr Ge Ge Zr Zr Zr Zr Ge Ge Ge Ge Zr Zr Zr Zr Zr Zr Ge Ge Zr Zr Zr Zr Ge Ge Ge Ge Zr Zr Zr Zr", "substrate_atoms": 44, "positions_from_the_learned_potential_A": [[4.04, 1.96, 6.87], [5.23, 3.95, 7.56], [5.23, 7.97, 7.55], [4.07, 5.96, 6.88], [1.42, 7.96, 9.12], [2.84, 1.95, 9.03], [2.84, 5.96, 9.01], [1.42, 3.96, 9.13], [4.21, 5.95, 11.08], [5.63, 7.95, 11.13], [5.64, 3.96, 11.13], [4.22, 1.96, 11.1], [1.41, 3.95, 13.11], [2.83, 5.95, 13.11], [2.83, 1.95, 13.11], [1.41, 7.96, 13.11], [4.24, 1.96, 15.11], [0.0, 3.96, 15.11], [0.0, 7.96, 15.11], [4.24, 5.96, 15.11], [1.41, 7.97, 17.11], [2.83, 1.96, 17.11], [2.83, 5.97, 17.11], [1.41, 3.97, 17.11], [4.24, 5.97, 19.11], [0.0, 7.98, 19.11], [0.0, 3.97, 19.11], [4.24, 1.97, 19.11], [1.41, 3.98, 21.11], [2.83, 5.98, 21.11], [2.83, 1.98, 21.11], [1.41, 7.99, 21.12], [4.3, 1.98, 23.07], [0.01, 4.01, 23.12], [5.64, 7.94, 23.09], [4.2, 5.98, 23.15], [1.43, 7.99, 25.08], [2.8, 1.99, 24.94], [2.87, 5.94, 25.21], [1.38, 3.94, 25.16], [4.52, 5.85, 27.03], [0.29, 0.53, 27.15], [0.26, 3.63, 27.39], [3.73, 2.11, 27.19], [0.52, 3.24, 41.09], [3.35, 7.62, 41.09], [0.53, 0.47, 41.13], [3.36, 2.39, 41.13], [0.53, 6.43, 39.4], [3.35, 4.44, 39.4], [1.94, 1.43, 38.8], [4.77, 1.43, 38.8], [3.36, 6.99, 38.46], [0.53, 3.88, 38.46], [0.53, 7.87, 36.89], [3.36, 2.99, 36.89], [1.94, 5.44, 36.5], [4.77, 5.43, 36.5], [3.35, 0.41, 35.95], [0.53, 2.45, 35.95], [0.53, 7.42, 34.17], [3.35, 3.45, 34.17], [0.53, 4.54, 34.17], [3.35, 6.33, 34.17], [0.55, 2.44, 32.42], [3.36, 0.43, 32.45], [1.94, 5.43, 31.86], [4.76, 5.45, 31.83], [3.37, 2.97, 31.44], [0.58, 7.9, 31.47], [0.55, 3.87, 29.94], [3.31, 7.01, 29.92], [1.98, 1.44, 29.4], [4.81, 1.41, 29.53], [3.29, 4.38, 28.96], [0.49, 6.47, 29.04]], "relaxed_positions_A": [[4.04, 1.96, 6.87], [5.23, 3.95, 7.56], [5.23, 7.97, 7.55], [4.07, 5.96, 6.88], [1.42, 7.96, 9.12], [2.84, 1.95, 9.03], [2.84, 5.96, 9.01], [1.42, 3.96, 9.13], [4.21, 5.95, 11.08], [5.63, 7.95, 11.13], [5.64, 3.96, 11.13], [4.22, 1.96, 11.1], [1.41, 3.95, 13.11], [2.83, 5.95, 13.11], [2.83, 1.95, 13.11], [1.41, 7.96, 13.11], [4.24, 1.96, 15.11], [0.0, 3.96, 15.11], [0.0, 7.96, 15.11], [4.24, 5.96, 15.11], [1.41, 7.97, 17.11], [2.83, 1.96, 17.11], [2.83, 5.97, 17.11], [1.41, 3.97, 17.11], [4.24, 5.97, 19.11], [0.0, 7.98, 19.11], [0.0, 3.97, 19.11], [4.24, 1.97, 19.11], [1.41, 3.98, 21.11], [2.83, 5.98, 21.11], [2.83, 1.98, 21.11], [1.41, 7.99, 21.12], [4.32, 1.97, 23.07], [0.0, 4.02, 23.12], [5.66, 7.94, 23.12], [4.19, 5.98, 23.15], [1.46, 7.98, 25.1], [2.81, 2.0, 24.94], [2.86, 5.91, 25.23], [1.37, 3.93, 25.15], [4.57, 5.85, 27.02], [0.29, 0.54, 27.17], [0.27, 3.59, 27.4], [3.69, 2.17, 27.23], [0.5, 3.25, 41.11], [3.32, 7.63, 41.12], [0.5, 0.48, 41.15], [3.33, 2.4, 41.15], [0.5, 6.43, 39.43], [3.33, 4.45, 39.43], [1.92, 1.44, 38.83], [4.74, 1.44, 38.83], [3.33, 6.99, 38.49], [0.51, 3.88, 38.49], [0.5, 7.88, 36.92], [3.33, 3.0, 36.91], [1.92, 5.44, 36.53], [4.74, 5.44, 36.52], [3.33, 0.42, 35.98], [0.5, 2.45, 35.98], [0.5, 7.42, 34.2], [3.33, 3.46, 34.2], [0.5, 4.55, 34.2], [3.33, 6.33, 34.2], [0.52, 2.45, 32.45], [3.35, 0.43, 32.47], [1.91, 5.42, 31.88], [4.73, 5.47, 31.86], [3.36, 2.98, 31.48], [0.57, 7.9, 31.5], [0.5, 3.86, 29.99], [3.26, 7.04, 29.94], [1.96, 1.47, 29.4], [4.8, 1.41, 29.55], [3.31, 4.4, 29.03], [0.46, 6.46, 29.06]], "largest_force_eV_per_A": 0.024}, "run_times": ["structure search with the learned potential PET-MAD and D3 (76 atoms): 150 s on 16 vCPUs (Intel Xeon).", "r²SCAN+rVV10 potentials and edges of a bulk crystal in our DFT code (4 atoms): 7 s on 16 vCPUs (Intel Xeon).", "HSE06 band edges of a bulk crystal in our DFT code (4 atoms): 9 s on 16 vCPUs (AMD EPYC).", "r²SCAN+rVV10 relaxation of a slab in our DFT code, 7 runs (32 to 76 atoms): 45 to 465 s each on 16 vCPUs (AMD EPYC, Intel Xeon).", "r²SCAN+rVV10 single point of a slab in our DFT code, 7 runs (32 to 76 atoms): 22 to 242 s each on 16 vCPUs (AMD EPYC, Intel Xeon)."]}